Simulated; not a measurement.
{"formula": "FrK4H5", "space_group": "C2/m", "property": "phonon spectrum", "method": {"name": "harmonic phonons by finite displacements in r²SCAN+rVV10", "program": "The DFT code for the forces and phonopy 4.13 for the interpolation, with our own scripts for the force constants and sums", "known_error": "In our tests of r²SCAN on insulators without moments, the highest optical frequency at Γ, without any longitudinal shift, was typically 1.3% from the measured one (91 crystals) and the entropy at 298 K 1.2% (62), with nine in ten within about 6 and 4%, but one soft polar mode was 30% too low."}, "notes": ["The force constants are from frozen waves at 6 distinct wavevectors, on a superlattice that is at least 8 Å across.", "The LO–TO splitting is from Born charges and ε∞ found by perturbation theory with r²SCAN.", "The optical frequencies at Γ are without the shift of the longitudinal modes.", "On a superlattice under 10 Å across the displacements may be off by 5% or more, since it has few of the long waves on which they rest.", "The sums over the modes are given whether or not the crystal survives to each temperature, and leave out anharmonicity and thermal expansion.", "An instability between the calculated wavevectors could be missed, as could a weak one to a uniform strain.", "The Debye temperature is that of a Debye spectrum with the same mean frequency, and can lie far from the usual one, which rests on the sound waves.", "The dispersion's lines are in the reciprocal axes of the conventional cell, and run from Γ up to the wave that doubles the primitive cell. A point with * is interpolated, which is least sure for the lowest branches, and can make a real mode imaginary. At ζ = 0 the longitudinal modes have their shift for that direction. On a superlattice under 10 Å across, a low mode with * can be off by half or more, as one was in our test of HfVGe.", "Wavevectors q are in the reciprocal axes of the conventional cell.", "The vibrations are calculated without spin–orbit coupling, which can shift them with such heavy atoms.", "The remaining notes are on the crystal's structure and ground state.", "Nearly all the compounds of Fr from which the hull is built are copies of like elements' compounds, so a missing competing phase is likelier than usual.", "The gap in r²SCAN+rVV10 is typically 20 to 30% too narrow, by our tests."], "values": {"has_imaginary_modes": false, "highest_frequency_cm-1": 829, "optical_frequencies_at_gamma_cm-1": [38, 54, 63, 78, 83, 86, 87, 97, 111, 113, 118, 136, 327, 389, 438, 450, 489, 520, 549, 572, 587, 591, 646, 698, 727, 730, 793], "highest_longitudinal_frequency_at_gamma_cm-1": 821, "frequencies_at_zone_boundary_cm-1": {"q = (0, 0, 1/2)": [21, 26, 41, 44, 50, 70, 71, 76, 80, 88, 90, 112, 114, 121, 136, 400, 425, 429, 452, 509, 522, 542, 585, 609, 647, 668, 680, 757, 787, 828], "q = (1, 0, 0)": [26, 27, 38, 66, 67, 70, 73, 76, 81, 86, 89, 104, 106, 122, 130, 386, 404, 427, 450, 502, 519, 557, 566, 607, 628, 629, 747, 767, 773, 827], "q = (1, 0, 1/2)": [26, 29, 32, 61, 62, 66, 80, 82, 83, 84, 88, 96, 105, 130, 131, 346, 392, 437, 489, 498, 520, 532, 579, 605, 629, 667, 708, 764, 778, 823], "q = (1/2, 1/2, 0)": [31, 35, 48, 80, 83, 83, 88, 94, 97, 100, 109, 124, 127, 134, 136, 394, 418, 478, 508, 512, 532, 577, 589, 601, 640, 651, 697, 716, 734, 779], "q = (1/2, 1/2, 1/2)": [33, 36, 49, 80, 83, 83, 90, 93, 96, 103, 106, 124, 128, 132, 139, 406, 413, 484, 491, 519, 544, 568, 604, 614, 640, 663, 666, 695, 727, 795]}, "dispersion_cm-1": {"(ζ, 0, 0)": {"ζ = 0": [0, 0, 0, 38, 54, 63, 78, 83, 86, 87, 97, 111, 113, 118, 137, 376, 389, 438, 489, 520, 531, 552, 572, 587, 646, 665, 727, 730, 793, 817], "ζ = 1/2*": [21, 24, 34, 48, 61, 64, 76, 80, 83, 86, 89, 107, 115, 122, 132, 376, 396, 433, 470, 519, 529, 553, 558, 595, 639, 650, 735, 746, 783, 827], "ζ = 1": [26, 27, 38, 66, 67, 70, 73, 76, 81, 86, 89, 104, 106, 122, 130, 386, 404, 427, 450, 502, 519, 557, 566, 607, 628, 629, 747, 767, 773, 827]}, "(0, ζ, 0)": {"ζ = 0": [0, 0, 0, 39, 54, 63, 78, 83, 86, 87, 97, 111, 113, 118, 137, 327, 438, 450, 459, 489, 549, 549, 572, 591, 646, 698, 727, 730, 793, 795], "ζ = 1/2*": [33, 35, 48, 80, 81, 86, 91, 94, 96, 97, 106, 126, 127, 134, 136, 398, 415, 483, 500, 525, 534, 558, 603, 605, 649, 654, 666, 715, 743, 780], "ζ = 1": [26, 27, 38, 66, 67, 70, 73, 76, 81, 86, 89, 104, 106, 122, 130, 386, 404, 427, 450, 502, 519, 557, 566, 607, 628, 629, 747, 767, 773, 827]}, "(0, 0, ζ)": {"ζ = 0": [0, 0, 0, 38, 54, 63, 78, 83, 86, 87, 97, 111, 113, 118, 137, 389, 406, 438, 476, 489, 520, 572, 576, 587, 646, 673, 724, 727, 793, 820], "ζ = 1/4*": [15, 17, 28, 40, 52, 64, 75, 81, 86, 89, 90, 112, 114, 119, 136, 394, 413, 434, 466, 496, 521, 560, 586, 591, 647, 670, 698, 748, 790, 824], "ζ = 1/2": [21, 26, 41, 44, 50, 70, 71, 76, 80, 88, 90, 112, 114, 121, 136, 400, 425, 429, 452, 509, 522, 542, 585, 609, 647, 668, 680, 757, 787, 828]}}, "density_of_states": {"bin_width_cm-1": 50, "percent_of_modes": [10, 23, 17, 0, 0, 0, 0, 3, 4, 6, 7, 7, 7, 5, 5, 5, 1]}, "mean_frequency_cm-1": 336, "mean_frequency_by_element_cm-1": {"Fr": 38, "K": 99, "H": 586}, "debye_temperature_of_the_mean_frequency_K": 645, "widest_gap_cm-1": 188, "branch_groups": [{"branches": 15, "range_cm-1": [0, 139], "kinetic_energy_percent": {"K": 80, "Fr": 20}}, {"branches": 15, "range_cm-1": [327, 829], "kinetic_energy_percent": {"H": 100}}], "zero_point_energy_meV_per_atom": 62.5, "vibrational_free_energy_meV_per_atom": {"50 K": 61, "100 K": 57, "200 K": 39, "298 K": 14, "600 K": -100, "1000 K": -306}, "vibrational_entropy_J_per_K_mol_atoms": {"50 K": 5.5, "100 K": 12.2, "200 K": 21.4, "298 K": 28.3, "600 K": 43.1, "1000 K": 55.2}, "isochoric_heat_capacity_J_per_K_mol_atoms": {"50 K": 7.8, "100 K": 11.3, "200 K": 15.7, "298 K": 19.0, "600 K": 23.0, "1000 K": 24.2}, "isochoric_specific_heat_at_298_K_J_per_g_K": 0.493, "mean_on_site_force_constant_N_per_m": {"Fr": 28, "K": 27, "H": 21}, "rms_displacement_along_one_axis_at_298_K_Å": {"Fr": 0.176, "K": 0.167, "H": 0.213}, "rms_displacement_along_one_axis_at_0_K_Å": {"Fr": 0.048, "K": 0.07, "H": 0.175}, "rms_displacement_by_axis_at_298_K_Å": {"Fr": {"a": 0.188, "b": 0.169, "c": 0.174}, "K": {"a": 0.164, "b": 0.164, "c": 0.168}, "H": {"a": 0.211, "b": 0.21, "c": 0.213}}}, "structure": {"cell": {"a": 13.542, "b": 4.083, "c": 10.101, "beta": 119.25}, "sites": [["Fr", "2a", 0, 0, 0], ["K", "4i", 0.199, 0, 0.7916], ["K", "4i", 0.4003, 0, 0.5931], ["H", "2c", 0, 0, 0.5], ["H", "4i", 0.2078, 0, 0.3184], ["H", "4i", 0.3877, 0, 0.1175]], "relaxed_in": "r²SCAN+rVV10", "starting_structure": "a guess, made by putting other elements into another crystal's structure, with its cell estimated from like compounds, by learned potentials and a fit to DFT's volumes"}, "ground_state": {"method": "r²SCAN+rVV10", "program": "dft", "energy_above_hull_meV_per_atom": 20, "magnetic_order": "none"}, "notes_on_the_results": {"notes": ["The zone's boundary is listed only where a wave doubles the cell. The softest mode there has 94% of its kinetic energy on Fr, and moves the atoms mostly along b. Fr moves furthest."]}, "run_times": {"this_property": ["r²SCAN+rVV10 single point, 25 runs (10 atoms, 80 k-points): 1.7 to 4.3 min each on 4 vCPUs (Intel Xeon), summing to 89 min.", "r²SCAN+rVV10 single point, 66 runs (20 atoms, 40 k-points): 79 s to 8.5 min each on 16 vCPUs (Intel Xeon), summing to 2.2 h.", "r²SCAN DFPT permittivity and Born charges with their ground state (10 atoms, 48 k-points, 96-point k-mesh for the field's response in a reduced basis, 160-point k-mesh for the sum of the electric susceptibility): 74 s on 16 vCPUs (Intel Xeon).", "phonopy, phonon spectrum and thermal properties from given force constants (10 atoms): 3 s on 4 vCPUs (Intel Xeon).", "phonopy, phonon density of states from given force constants (10 atoms): 2 s on 4 vCPUs (Intel Xeon).", "phonopy, phonon dispersion from given force constants (10 atoms): 1 s on 4 vCPUs (Intel Xeon).", "Together these used 42 vCPU-hours."]}}